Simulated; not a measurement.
{"formula": "EuBr2·6H2O", "space_group": "P321", "property": "effective masses", "method": {"name": "r²SCAN+rVV10 without spin–orbit coupling or phonons, as the bare bands' conductivity masses, averaged over each edge's carriers at 300 K", "program": "The DFT code and BoltzTraP2 26.3.1", "known_error": "We have no test on magnets or on bands as narrow as its holes', whose masses depend strongly on the functional, and whose real carriers often hop as small polarons."}, "notes": ["A carrier's mass is the harmonic mean over directions.", "The distance to the next band is the least at one k-point, among the states within 0.1 eV of the edge.", "A density-of-states mass is that of one band with both spins which would hold as many carriers.", "Spin–orbit coupling on its heavy atoms can change the masses markedly.", "The moments are held in their order, which a real crystal may have lost at 300 K. Another order, even of nearly the same energy, can halve or double a heavy mass.", "Values are capped at 50 mₑ. A heavier mass is only rough, and the interpolation's noise can make it far too light.", "r²SCAN+rVV10 puts europium's filled 4f states too high, so the holes here may be theirs where a real crystal's aren't.", "The remaining notes are on the crystal's structure and ground state.", "r²SCAN can make the volume of a compound of divalent Eu 5% too small.", "r²SCAN puts europium's filled 4f states too high, so the real gap may be much wider than r²SCAN's.", "r²SCAN+rVV10 can choose the wrong magnetic order, or give one to a crystal that really has none."], "caution": "Some of these results are doubtful; see the notes after them.", "structure": {"cell": {"a": 8.138, "c": 4.058}, "sites": [["Eu", "1a", 0, 0, 0], ["O", "3e", 0.3128, 0, 0], ["O", "3f", 0.7864, 0, 0.5], ["H", "6g", 0.0957, 0.4326, 0.0955], ["H", "6g", 0.109, 0.7673, 0.5214], ["Br", "2d", "1/3", "2/3", 0.4409]], "relaxed_in": "r²SCAN+rVV10", "starting_structure": "a guess, made by putting other elements into another crystal's structure, and relaxing or resizing it with learned potentials"}, "values": {"electron_mass_mₑ": 0.44, "electron_masses_by_direction_mₑ": {"in the ab plane": 0.44, "along c": 0.45}, "electron_density_of_states_mass_mₑ": 0.3, "effective_density_of_conduction_states_at_300_K_per_cm3": 4.2e+18, "conduction_bottom_at": "Γ", "distance_to_the_next_conduction_band_of_its_spin_eV": 2.01, "distance_to_the_conduction_bottom_of_the_other_spin_eV": 0.05, "hole_mass_mₑ": "over 50", "hole_masses_by_direction_mₑ": {"in the ab plane": "over 50", "along c": "over 50"}, "hole_density_of_states_mass_mₑ": 39, "effective_density_of_valence_states_at_300_K_per_cm3": 6.1e+21, "valence_top_at": "A", "distance_to_the_next_valence_band_of_its_spin_eV": 0.0, "distance_to_the_valence_top_of_the_other_spin_eV": "over 3"}, "ground_state": {"method": "r²SCAN+rVV10", "program": "dft", "energy_above_hull_meV_per_atom": 0, "magnetic_order": "ferromagnetic", "kind_of_order_is_decided_in_this_method": false}, "notes_on_the_results": {"notes": ["Holes, whose edge lies at A: 4900 mₑ in the ab plane and 170 along c, with a harmonic mean of 480. Their density-of-states mass, that of one band with both spins which would hold as many carriers as all their valleys do, is 38.9 mₑ. At the edge's own wavevector, the next band of its spin lies 0.04 eV lower. Among the states within 0.1 eV of the edge, that vertical distance falls to zero. The other spin's edge lies about 4.42 eV lower.", "The gap of these bands, 0.19 eV, is well under HSE06's, 2.41, so their edges may be other states than the real ones, or have other shapes.", "The remaining notes are on the crystal's structure and ground state.", "The magnetic order is undecided, since the lowest states are too close to rank with confidence."]}, "run_times": {"this_property": ["r²SCAN+rVV10 single point with band energies, 5 runs (21 atoms, 252 k-points, spin-polarised): from 12 s (bands at 71 k-points) to 22 s (bands at 320 k-points) on 16 vCPUs, summing to 91 s.", "BoltzTraP2, band interpolation and Boltzmann transport (21 atoms, 9 bands, 112 irreducible k-points): 4 s on 4 vCPUs (AMD EPYC).", "Together these used 25 vCPU-minutes."]}}